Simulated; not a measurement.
{"formula": "Al(SeO4)F", "space_group": "C2/c", "property": "band gap", "method": {"name": "HSE06, without phonons or spin–orbit coupling, but for the values that name the coupling", "program": "dft"}, "caution": "The crystal's structure or ground state is in some doubt; see the notes after the results.", "values": {"band_gap_eV": 5.79, "gap_type": "direct", "valence_top_at": "Γ", "conduction_bottom_at": "Γ", "least_direct_gap_eV": 5.79, "band_gap_with_spin_orbit_eV": 5.79}, "structure": {"cell": {"a": 6.591, "b": 8.148, "c": 6.902, "beta": 115}, "sites": [["Al", "4a", 0, 0, 0], ["Se", "4e", 0, 0.3239, 0.25], ["O", "8f", 0.1017, 0.211, 0.1149], ["O", "8f", 0.1964, 0.4413, 0.4181], ["F", "4e", 0, 0.9329, 0.25]], "relaxed_in": "r²SCAN", "starting_structure": "a guess, made by putting other elements into another crystal's structure, and relaxing or resizing it with learned potentials"}, "ground_state": {"method": "r²SCAN", "program": "dft", "energy_above_hull_meV_per_atom": 0, "band_gap_eV": 4.43, "magnetic_order": "none"}, "notes_on_the_results": {"notes": ["Spin–orbit coupling doesn't change the gap in r²SCAN on this structure, and so is taken not to change HSE06's.", "The remaining notes are on the crystal's structure and ground state.", "The crystal's relaxation moved far from the starting structure.", "The crystal's relaxation began in space group P-1 with 14 atoms in the primitive cell, and ended within 0.03 Å of the higher symmetry of space group C2/c."], "on_the_method": {"known_error": "In our tests on crystals other than halides to which it gave 4 to 6 eV, HSE06 missed 14 measured band gaps by 0.4 eV on average, nearly always too narrow, and 28 edges of absorption by as much, either way."}}, "run_times": {"this_property": ["HSE06 single point with band energies (14 atoms, 45 k-points, bands at 6 k-points): 17 s on 16 vCPUs (AMD EPYC).", "r²SCAN+SOC single point with band energies (14 atoms, 72 k-points, with a search for the band edges over many further k-points): 10 s on 16 vCPUs (AMD EPYC).", "Together these used 7.2 vCPU-minutes.", "Of these, the runs added for a study of the band edges with spin–orbit coupling (methods run: r²SCAN+SOC) used 2.7 vCPU-minutes.", "A calculation may also rest on runs that weren't added for it."]}}